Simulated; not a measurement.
{"property": "nucleation of a metal on a surface: a small cluster, flat against heaped", "metal": "Au", "atoms": 4, "substrate": "Pt(111)", "series": ["Au clusters on Pt(111), by the number of atoms", "Clusters of 4 atoms on Pt(111), by the metal", "Clusters of 4 Au atoms, by the substrate"], "slab": "The slab was cut from the bulk crystal, and its lowest 32 atoms are held. Its cell has 64 atoms.", "method": "Plane-wave PAW DFT, with a dipole correction, a 3×3 k-mesh and 0.15 eV of Gaussian smearing, from which the energies are extrapolated to none. r²SCAN+rVV10 (cutoff 570 eV) chose the structures. RPBE (420 eV) and PBEsol (420 eV) relaxed those again wherever they give a value, with no wider search. Each of these has its own lattice constant. In the DFT code each final energy had a search for lower electronic states with collinear spins, which doesn't try every magnetic order. There is no spin–orbit, zero-point or thermal term, and no vibrations were calculated. The free atom is in each method's lowest state, which needn't be the real atom's.", "search": "The learned potentials PET-MAD-S v1.6.0 and PET-OMat-S v1.0.0 (with D3) relaxed 200 random, grown and altered starts, and any that split or came within 4.3 Å of its periodic image was dropped. r²SCAN+rVV10 at 450 eV on a 2×2 k-mesh shifted off Γ began to relax 17 of their low structures, and went on with 8, of which 4 had the full settings. A potential also chose some of the relaxations' steps, but every structure here ends on DFT's own forces (at most 0.06 eV/Å, or 0.08 in the other relaxed methods).", "definitions": "A cluster is heaped if an atom sits on top of others, or stands over 1.2 Å above one and clearly further from the slab, so an upright one counts. Any other is called flat, and can be tilted, puckered or even three-dimensional. Either may be a saddle. One under which a bond of the slab has parted counts apart, as reacted. Reactions, alloying and defects weren't searched for. But for their difference, the energies are of the lower of flat and heaped, and a positive binding is a gain.", "known_errors": "This method missed our own marks against measurements. In r²SCAN+rVV10, dimers' binding on metals had a median error of 47% (0.09 eV; always guessing the measured median gives 34%), too strong in 6 of 14, with the right sign in 10 of 11 changes over 0.1 eV. Lone atoms' binding, nearly all on metals, had a median error of 26% (0.53 eV; always guessing the measured median gives 15%), too strong in 21 of 26, with the right sign in 48 of 62 changes over 0.1 eV. Whether the flat cluster of six is the lower gave the observed wetting in 50 of 59 pairs, and wrongly said 'wets' in 9 and 'does not wet' in 0, while guessing that metals alone are wetted gets 50. No nitride, silica or passivated face was among these. A search of twice the effort from another seed, on 25 random pairs of this sort, ended over 0.1 eV lower for 8 of 129 structures and as much higher for 1 (by at most 1.2 eV, or 11% of that one's binding against free atoms). It found 6 forms that the first hadn't, and missed 3. With a denser mesh (and a metal one layer thicker) or a wider sheet, the binding per atom of 12 clusters of four against free atoms moved by at most 0.09 eV (2%). Heaped less flat moved by at most 0.11 eV (10% of its mean size), but for one case whose new search missed the lowest heap, by 2.0 eV.", "doubts": ["Some of these results are doubtful; see the notes after them."], "energies_eV": {"heaped less flat, for the whole cluster (positive if flat is lower)": {"r²SCAN+rVV10": 0.44, "RPBE": 0.07, "PBEsol": 0.38}, "binding per atom, against lone adatoms": {"r²SCAN+rVV10": 0.22, "RPBE": 0.09, "PBEsol": 0.26}, "binding of the last atom, against a lone adatom": {"r²SCAN+rVV10": 0.39, "RPBE": 0.16, "PBEsol": 0.44}, "energy per atom over the bulk metal": {"r²SCAN+rVV10": 0.24, "RPBE": 0.06, "PBEsol": 0.25}, "binding per atom, against free atoms": {"r²SCAN+rVV10": 3.58, "RPBE": 2.4, "PBEsol": 3.48}, "binding against two clusters, of 2 and 2 atoms": {"r²SCAN+rVV10": 0.54, "RPBE": 0.22, "PBEsol": 0.61}}, "agreement_on_the_sign": {"heaped less flat, for the whole cluster (positive if flat is lower)": "all 3 methods agree", "binding per atom, against lone adatoms": "all 3 methods agree"}, "structures_in_r²SCAN+rVV10": {"surface_cell_ang": [[11.1, 0.0], [5.55, 9.62]], "flat": {"shape": "planar", "raised_atoms": 0, "distances_between_neighbours_ang": [2.78, 2.78, 2.8, 2.8, 2.83], "each_atom's_nearest_in_the_slab_ang": ["Pt 2.70, Pt 2.76, Pt 2.81", "Pt 2.70, Pt 2.70, Pt 2.77", "Pt 2.70, Pt 2.76, Pt 2.81", "Pt 2.69, Pt 2.73, Pt 2.73"], "heights_over_the_clean_slab's_highest_atom_but_H_ang": [2.17, 2.14, 2.17, 2.14], "largest_move_of_a_slab_atom_but_H_ang": 0.12, "bader_charge_e": 0.01, "atoms'_Hirshfeld_moments_muB": [0.0, 0.0, 0.0, 0.0], "moment_of_the_cell_muB": 0.0, "work_function_eV": 5.18, "binding_within_the_cluster_lifted_off_and_frozen_eV": 6.41, "binding_of_that_frozen_cluster_to_the_slab_eV": 7.9, "distance_to_its_periodic_image_ang": 7.3, "atoms_from_its_middle_ang": ["Au -0.71 -1.22 0.02", "Au -2.08 1.20 -0.02", "Au 0.70 1.23 0.02", "Au 2.08 -1.20 -0.02"], "nearest_slab_atoms_ang": ["Pt 3.54 -2.05 -2.11", "Pt -3.54 0.37 -2.13", "Pt -2.09 2.88 -2.13", "Pt 0.72 2.89 -2.11", "Pt -2.14 -2.07 -2.11", "Pt 2.18 0.46 -2.18", "Pt 0.69 -2.12 -2.18", "Pt -0.69 0.40 -2.28"]}, "heaped": {"shape": "three-dimensional", "raised_atoms": 1, "distances_between_neighbours_ang": [2.67, 2.67, 2.67, 2.92, 2.92, 2.92], "each_atom's_nearest_in_the_slab_ang": ["Pt 4.58", "Pt 2.63, Pt 2.76, Pt 2.76", "Pt 2.63, Pt 2.76, Pt 2.76", "Pt 2.63, Pt 2.76, Pt 2.76"], "heights_over_the_clean_slab's_highest_atom_but_H_ang": [4.2, 2.13, 2.13, 2.13], "largest_move_of_a_slab_atom_but_H_ang": 0.11, "bader_charge_e": 0.05, "atoms'_Hirshfeld_moments_muB": [0.0, 0.0, 0.0, 0.0], "moment_of_the_cell_muB": 0.0, "work_function_eV": 5.05, "binding_within_the_cluster_lifted_off_and_frozen_eV": 5.59, "binding_of_that_frozen_cluster_to_the_slab_eV": 8.29, "distance_to_its_periodic_image_ang": 8.2, "atoms_from_its_middle_ang": ["Au 0.00 0.00 1.55", "Au 0.00 1.68 -0.52", "Au 1.46 -0.84 -0.52", "Au -1.46 -0.84 -0.52"], "nearest_slab_atoms_ang": ["Pt -2.85 -1.64 -2.60", "Pt 2.85 -1.64 -2.60", "Pt 0.00 3.29 -2.60", "Pt 0.00 -1.69 -2.70", "Pt -1.47 0.85 -2.70", "Pt 1.47 0.85 -2.71"]}}, "lone_adatom": {"binding_against_the_free_atom_eV": {"r²SCAN+rVV10": 3.36, "RPBE": 2.31, "PBEsol": 3.22}, "in_r²SCAN+rVV10": {"each_atom's_nearest_in_the_slab_ang": ["Pt 2.65, Pt 2.65, Pt 2.65"], "heights_over_the_clean_slab's_highest_atom_but_H_ang": [2.03], "largest_move_of_a_slab_atom_but_H_ang": 0.1, "bader_charge_e": 0.02, "atoms'_Hirshfeld_moments_muB": [0.0], "moment_of_the_cell_muB": 0.0, "work_function_eV": 5.38}}, "free_atom's_unpaired_electrons": {"r²SCAN+rVV10": 1.0, "RPBE": 1.0, "PBEsol": 1.0}, "bulk_metal_cohesive_energy_eV": {"r²SCAN+rVV10": 3.82, "RPBE": 2.46, "PBEsol": 3.73}, "clean_slab_in_r²SCAN+rVV10": {"work_function_eV": 5.83}, "other_runs": "Those of the lone adatom, the clean slab and the other references are in this pair's record of two atoms, and each smaller cluster's in its own.", "notes_on_the_results": {"doubts": ["With 4 Au a learned potential gave a lower structure that came too near its periodic image, such as an endless chain, so a larger cell may hold a lower and longer shape.", "The program questioned the state or energy of the lone adatom in r²SCAN+rVV10 (unconfirmed_nonmagnetic_state), the flat cluster of 3 in r²SCAN+rVV10 (unconfirmed_nonmagnetic_state), the heaped cluster of 3 in r²SCAN+rVV10 (unconfirmed_nonmagnetic_state), the flat cluster in r²SCAN+rVV10 (unconfirmed_nonmagnetic_state), the heaped cluster in r²SCAN+rVV10 (unconfirmed_nonmagnetic_state) and the clean slab in r²SCAN+rVV10 (unconfirmed_nonmagnetic_state)."]}, "run_times": ["search for a cluster's structures on the learned potential PET-MAD-S v1.6.0 (68 atoms): 240 s on 8 vCPUs (Intel Xeon).", "search for a cluster's structures on the learned potential PET-OMat-S v1.0.0 (68 atoms): 219 s on 8 vCPUs (AMD EPYC).", "r²SCAN+rVV10 points of a first look at a cluster (first steps chosen on PET-MAD-S v1.6.0, corrected to them), in the DFT code, 9 runs (68 atoms): 69 to 268 s each on 8 vCPUs (AMD EPYC, AMD EPYC 9755, Intel Xeon).", "r²SCAN+rVV10 points of a first look at a cluster (first steps chosen on PET-OMat-S v1.0.0, corrected to them), in the DFT code, 8 runs (68 atoms): 101 to 279 s each on 8 vCPUs (AMD EPYC 9755, Intel Xeon).", "r²SCAN+rVV10 points that relax a cluster (first steps chosen on PET-OMat-S v1.0.0, corrected to them), in the DFT code, 3 runs (68 atoms): 82 to 94 s each on 8 vCPUs (AMD EPYC 9755, Intel Xeon).", "r²SCAN+rVV10 points that relax a cluster, with the search for lower states (first steps chosen on PET-MAD-S v1.6.0, corrected to them), in the DFT code, 2 runs (68 atoms): 1,952 to 2,747 s each on 16 vCPUs (AMD EPYC, Intel Xeon).", "r²SCAN+rVV10 points that relax a cluster, with the search for lower states (first steps chosen on PET-OMat-S v1.0.0, corrected to them), in the DFT code, 2 runs (68 atoms): 2,989 to 3,035 s each on 16 vCPUs (Intel Xeon 6975P-C).", "RPBE points that relax a cluster, with the search for lower states (first steps chosen on PET-MAD-S v1.6.0, corrected to them), in the DFT code (68 atoms): 703 s on 16 vCPUs (AMD EPYC 9755).", "PBEsol points that relax a cluster, with the search for lower states (first steps chosen on PET-MAD-S v1.6.0, corrected to them), in the DFT code (68 atoms): 369 s on 16 vCPUs (Intel Xeon).", "r²SCAN+rVV10 single points of a cluster lifted off its slab, with the search for lower states, in the DFT code, 2 runs (4 atoms): 43 to 128 s each on 8 vCPUs (AMD EPYC, AMD EPYC 9755).", "RPBE points that relax a cluster, with the search for lower states (first steps chosen on PET-OMat-S v1.0.0, corrected to them), in the DFT code (68 atoms): 432 s on 16 vCPUs (AMD EPYC).", "PBEsol points that relax a cluster, with the search for lower states (first steps chosen on PET-OMat-S v1.0.0, corrected to them), in the DFT code (68 atoms): 525 s on 16 vCPUs (Intel Xeon)."]}